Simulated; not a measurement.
{"series": "Adsorption of AlMe2(OiPr) on fluorinated crystalline oxides", "what_changes": "the oxide", "about": "These values are gathered from the members' own records, and the series may have further members that aren't given here. A pair of members is compared in the methods that have both. The methods disagree on it if two put it in opposite orders, each by more than any stated margin, and it's otherwise too close to tell if one is within that margin. Signs are counted likewise. A percentage is null where the mean size is within the margin. Agreement between methods doesn't show that they're right.", "quantities": [{"quantity": "adsorption energy, in eV", "methods_and_checks": ["Plane-wave PAW DFT, with one adsorbate in a periodic slab's cell. A learned potential proposed the poses, r²SCAN+rVV10 relaxed the best, and the other functionals took its lowest structure, which they relaxed again on metals and left as it was elsewhere, so another form may be lower in them. Each value is for the lowest structure found in which the adsorbate stays whole, counted from the clean slab and the free adsorbate, and is negative for binding. A member that reacted in every start, or in effect in its lowest structure, is missing. Reactions weren't searched for and no barrier was calculated, so a member with no remark on a lower product may be only metastable too. Members can also differ in their cell, as each one's coverage shows, and unlike surfaces in their slab's thickness and in how fully they're ended."], "members": [{"member": "fluorinated α-Al₂O₃(0001), with 15.3 bridging F per nm²", "note": "0.7 per nm²; no bond to the surface; counted from the monomer, though its vapour can be largely dimers; its class is unchecked against measurements", "r²SCAN+rVV10": -0.53, "rev-vdW-DF2": -0.42, "RPBE-D3": -0.47, "HSE06-D3": -0.62, "ωB97M-V": -0.57}, {"member": "α-cristobalite SiO₂(101) with 4.9 F per nm²", "note": "0.6 per nm²; O bonded to the surface's Si at 1.72 Å; counted from the monomer, though its vapour can be largely dimers; its class is unchecked against measurements", "r²SCAN+rVV10": -1.38, "rev-vdW-DF2": -1.09, "RPBE-D3": -0.83, "HSE06-D3": -1.3, "ωB97M-V": -1.39}, {"member": "fluorinated anatase TiO₂(101), with 5.2 terminal F and 5.2 bridging F per nm²", "note": "0.9 per nm²; O bonded to the surface's Ti at 1.96 Å; counted from the monomer, though its vapour can be largely dimers; its class is unchecked against measurements", "r²SCAN+rVV10": -1.69, "rev-vdW-DF2": -1.43, "RPBE-D3": -1.38, "HSE06-D3": -1.6, "ωB97M-V": -1.6}, {"member": "fluorinated wurtzite ZnO(10-10), with 11.9 F per nm²", "note": "0.7 per nm²; Al bonded to the surface's F at 1.78 Å, with 1 Zn–F bond of the slab opened; counted from a metastable form of the clean slab; counted from the monomer, though its vapour can be largely dimers; the search also met a lower product of a reaction, at -3.17 eV in r²SCAN+rVV10; that product may have a partly filled band, so its energy may depend more than usual on the coverage; its class is unchecked against measurements; its own record has a doubt", "r²SCAN+rVV10": -2.67, "rev-vdW-DF2": -2.21, "RPBE-D3": -2.18, "HSE06-D3": -2.5, "ωB97M-V": -2.61}, {"member": "fluorinated β-Ga₂O₃(010), with 2.9 terminal F and 8.7 bridging F per nm²", "note": "0.7 per nm²; Al bonded to the surface's F at 1.79 Å, with 1 Ga–F bond of the slab opened; counted from a metastable form of the clean slab; counted from the monomer, though its vapour can be largely dimers; the search also met a lower product of a reaction, at -4.27 eV in r²SCAN+rVV10; its class is unchecked against measurements", "r²SCAN+rVV10": -3.36, "rev-vdW-DF2": -2.79, "RPBE-D3": -2.44, "HSE06-D3": -3.13, "ωB97M-V": -3.3}, {"member": "fluorinated bixbyite Y₂O₃(111), with 3.1 bridging F per nm²", "note": "0.5 per nm²; O bonded to the surface's Y at 2.34 Å; counted from the monomer, though its vapour can be largely dimers; its class is unchecked against measurements", "r²SCAN+rVV10": -3.4, "rev-vdW-DF2": -2.94, "RPBE-D3": -2.83, "HSE06-D3": -3.6, "ωB97M-V": -3.46}, {"member": "fluorinated monoclinic ZrO₂(-111), with 18.0 F per nm²", "note": "0.8 per nm²; O bonded to the surface's Zr at 2.11 Å, with 4 Zr–F bonds of the slab opened; counted from a metastable form of the clean slab; counted from the monomer, though its vapour can be largely dimers; its class is unchecked against measurements", "r²SCAN+rVV10": -2.13, "rev-vdW-DF2": -1.78, "RPBE-D3": -1.59, "HSE06-D3": -2.26, "ωB97M-V": -2.18}, {"member": "fluorinated bixbyite In₂O₃(111), with 3.4 bridging F per nm²", "note": "0.6 per nm²; Al bonded to the surface's O at 1.86 Å; counted from the monomer, though its vapour can be largely dimers; the search also met a lower product of a reaction, at -3.33 eV in r²SCAN+rVV10; that product may have a partly filled band, so its energy may depend more than usual on the coverage; its class is unchecked against measurements; its own record has a doubt", "r²SCAN+rVV10": -2.95, "rev-vdW-DF2": -2.41, "RPBE-D3": -2.19, "HSE06-D3": -2.97, "ωB97M-V": -2.97}, {"member": "fluorinated rutile SnO₂(110), with 4.7 terminal F and 4.7 bridging F per nm²", "note": "0.8 per nm²; Al bonded to the surface's F at 1.83 Å; counted from the monomer, though its vapour can be largely dimers; the search also met a lower product of a reaction, at -3.91 eV in r²SCAN+rVV10; that product may have a partly filled band, so its energy may depend more than usual on the coverage; its class is unchecked against measurements; its own record has a doubt", "r²SCAN+rVV10": -1.81, "rev-vdW-DF2": -1.65, "RPBE-D3": -1.34, "HSE06-D3": -1.53}, {"member": "fluorinated monoclinic HfO₂(-111), with 18.3 F per nm²", "note": "0.8 per nm²; O bonded to the surface's Hf at 2.03 Å, with 2 Hf–O and 4 Hf–F bonds of the slab opened; counted from a metastable form of the clean slab; counted from the monomer, though its vapour can be largely dimers; its class is unchecked against measurements", "r²SCAN+rVV10": -2.2, "rev-vdW-DF2": -2.11, "RPBE-D3": -2.46, "HSE06-D3": -2.45, "ωB97M-V": -2.15}], "agreement": {"margin": 0.05, "all methods": {"on_each_member's_sign": {"agree": 10, "disagree": 0}, "on_each_pair's_order": {"agree": 38, "disagree": 3, "too_close_to_tell": 4}}, "rev-vdW-DF2 against r²SCAN+rVV10": {"on_each_member's_sign": {"agree": 10, "disagree": 0}, "on_each_pair's_order": {"agree": 44, "disagree": 0, "too_close_to_tell": 1}, "mean_difference": 0.329, "mean_absolute_difference_as_percent_of_the_mean_size": 14.9, "mean_absolute_difference_in_changes_between_members_as_percent_of_their_mean_size": 19.5}, "RPBE-D3 against r²SCAN+rVV10": {"on_each_member's_sign": {"agree": 10, "disagree": 0}, "on_each_pair's_order": {"agree": 39, "disagree": 2, "too_close_to_tell": 4}, "mean_difference": 0.441, "mean_absolute_difference_as_percent_of_the_mean_size": 22.3, "mean_absolute_difference_in_changes_between_members_as_percent_of_their_mean_size": 35.2}, "HSE06-D3 against r²SCAN+rVV10": {"on_each_member's_sign": {"agree": 10, "disagree": 0}, "on_each_pair's_order": {"agree": 42, "disagree": 1, "too_close_to_tell": 2}, "mean_difference": 0.016, "mean_absolute_difference_as_percent_of_the_mean_size": 7.0, "mean_absolute_difference_in_changes_between_members_as_percent_of_their_mean_size": 20.4}, "ωB97M-V against r²SCAN+rVV10": {"on_each_member's_sign": {"agree": 9, "disagree": 0}, "on_each_pair's_order": {"agree": 34, "disagree": 0, "too_close_to_tell": 2}, "mean_difference": 0.00889, "mean_absolute_difference_as_percent_of_the_mean_size": 2.2, "mean_absolute_difference_in_changes_between_members_as_percent_of_their_mean_size": 5.9}}}]}